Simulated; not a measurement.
{"material": "amorphous Si₉₂Y₈ oxide", "family": "silicate, aluminate and oxynitride glasses", "design": {"Al": 0, "Mg": 0, "Sr": 0, "La": 0, "Y": 8, "Sc": 0, "Ta": 0, "Ti": 0, "nitrogen": 0}, "nominal_atomic_percent": {"Si": 31.08, "Y": 2.7, "O": 66.22}, "method": "One small cell of this glass, which a learned potential quenched from the melt. r²SCAN in the DFT code relaxed the atoms without spin, in a cell whose volume the potential had set, and HSE06 was run on the result. A gap lies between a cell's highest filled and lowest empty levels at Γ, so tail and defect states count. The formation energy is from the elements' crystals and O₂ and N₂ molecules, with no correction. The quench is many orders of magnitude faster than any real melt's, and the glass has no hydrogen or pores, so a deposited film may be denser or lighter. This composition may crystallise or unmix when it is really melted.", "check_against_measurements": "None of these values has been checked against measurements.", "atoms_in_the_cell": {"O": 53, "Si": 25, "Y": 2}, "shows_crystalline_order": false, "formation_energy_ev_per_atom": -2.955, "r2scan_gap_ev": 5.215, "hse06_gap_ev": 6.303, "relaxation": {"converged": true, "steps": 5, "energy_change_ev": -0.068, "largest_force_left_ev_per_angstrom": 0.043}, "structure_from_the_learned_potential": {"cubic_cell_side_angstrom": 10.678, "positions_angstrom": {"O": [[9.555, 3.732, 4.54], [5.143, 0.66, 5.793], [1.798, 6.323, 8.388], [6.165, 5.559, 6.908], [8.333, 1.6, 3.124], [5.127, 3.191, 6.426], [3.201, 6.118, 0.107], [5.339, 8.252, 8.106], [10.093, 9.265, 8.94], [9.361, 9.025, 0.573], [3.138, 8.607, 6.628], [5.852, 1.151, 2.41], [3.081, 8.306, 9.334], [9.911, 2.472, 10.285], [9.803, 2.87, 6.932], [7.655, 1.545, 5.984], [10.003, 8.274, 3.41], [7.457, 3.439, 10.643], [9.735, 3.492, 2.035], [3.662, 2.369, 4.348], [1.239, 9.91, 4.856], [8.832, 5.365, 6.443], [7.785, 7.509, 7.669], [2.929, 0.836, 1.554], [0.472, 8.549, 6.809], [9.634, 0.239, 7.009], [6.992, 9.92, 7.033], [3.451, 5.171, 6.665], [3.865, 3.618, 0.066], [7.252, 4.029, 3.177], [7.214, 9.252, 9.689], [0.869, 7.545, 10.517], [8.165, 6.032, 0.708], [5.783, 5.473, 10.313], [1.696, 7.619, 4.496], [7.936, 5.201, 8.854], [1.366, 0.058, 7.901], [1.431, 9.433, 2.334], [0.778, 4.757, 6.421], [0.346, 1.225, 1.763], [6.68, 6.65, 3.148], [8.031, 0.83, 0.147], [1.086, 10.186, 10.668], [2.998, 1.767, 6.868], [5.135, 5.032, 4.563], [4.926, 4.847, 2.025], [7.436, 9.795, 1.848], [8.042, 1.87, 8.51], [1.396, 3.367, 0.566], [3.966, 10.482, 8.305], [2.103, 3.901, 8.644], [7.062, 10.294, 4.332], [2.639, 1.629, 9.555]], "Si": [[8.331, 2.217, 10.041], [2.023, 5.015, 7.454], [4.453, 5.12, 0.448], [7.398, 5.075, 10.37], [8.81, 1.629, 7.11], [7.979, 9.922, 0.274], [6.068, 5.192, 3.251], [4.204, 1.991, 5.796], [6.873, 8.754, 8.143], [9.934, 4.226, 6.058], [1.748, 8.633, 5.794], [2.241, 7.019, 9.778], [0.035, 9.901, 7.603], [0.807, 8.796, 3.662], [3.876, 8.892, 8.065], [2.735, 0.843, 8.149], [4.962, 4.775, 6.156], [6.696, 0.239, 5.795], [8.681, 3.202, 3.26], [7.173, 0.436, 2.917], [1.524, 0.113, 1.445], [0.089, 8.967, 10.365], [0.002, 2.638, 1.035], [7.665, 5.904, 7.443], [2.446, 3.147, 10.009]], "Y": [[8.376, 7.533, 2.251], [4.164, 2.326, 2.311]]}}, "structure_relaxed_by_dft": {"cubic_cell_side_angstrom": 10.678, "positions_angstrom": {"O": [[9.536, 3.753, 4.545], [5.162, 0.664, 5.789], [1.794, 6.342, 8.369], [6.154, 5.565, 6.916], [8.348, 1.59, 3.145], [5.137, 3.196, 6.435], [3.197, 6.113, 0.087], [5.332, 8.264, 8.119], [10.091, 9.272, 8.934], [9.362, 9.006, 0.57], [3.142, 8.623, 6.627], [5.884, 1.16, 2.414], [3.064, 8.326, 9.332], [9.904, 2.484, 10.286], [9.799, 2.885, 6.941], [7.664, 1.541, 5.991], [10.012, 8.255, 3.412], [7.447, 3.426, 10.651], [9.72, 3.497, 2.026], [3.697, 2.369, 4.341], [1.233, 9.918, 4.856], [8.819, 5.372, 6.447], [7.774, 7.505, 7.689], [2.92, 0.82, 1.526], [0.496, 8.539, 6.816], [9.647, 0.236, 7.0], [7.013, 9.922, 7.041], [3.444, 5.18, 6.661], [3.846, 3.615, 0.077], [7.248, 4.022, 3.176], [7.222, 9.259, 9.693], [0.868, 7.538, 10.51], [8.147, 6.0, 0.727], [5.771, 5.457, 10.316], [1.688, 7.627, 4.512], [7.927, 5.179, 8.859], [1.382, 0.055, 7.886], [1.426, 9.428, 2.328], [0.766, 4.775, 6.416], [0.345, 1.228, 1.748], [6.685, 6.633, 3.151], [8.045, 0.829, 0.162], [1.072, 10.183, 10.665], [3.011, 1.781, 6.85], [5.14, 5.026, 4.566], [4.919, 4.819, 2.024], [7.453, 9.785, 1.85], [8.052, 1.86, 8.512], [1.379, 3.371, 0.558], [3.97, 10.501, 8.303], [2.1, 3.921, 8.637], [7.073, 10.289, 4.336], [2.626, 1.65, 9.537]], "Si": [[8.332, 2.213, 10.047], [2.019, 5.024, 7.444], [4.442, 5.108, 0.457], [7.382, 5.062, 10.378], [8.822, 1.623, 7.11], [7.994, 9.923, 0.279], [6.066, 5.186, 3.25], [4.227, 1.999, 5.788], [6.867, 8.758, 8.15], [9.922, 4.234, 6.063], [1.759, 8.652, 5.79], [2.238, 7.023, 9.769], [0.053, 9.889, 7.59], [0.808, 8.798, 3.671], [3.866, 8.914, 8.063], [2.74, 0.862, 8.135], [4.959, 4.773, 6.154], [6.709, 0.236, 5.796], [8.674, 3.199, 3.259], [7.183, 0.434, 2.927], [1.519, 0.107, 1.442], [0.085, 8.96, 10.358], [10.67, 2.637, 1.034], [7.652, 5.9, 7.449], [2.433, 3.163, 10.008]], "Y": [[8.377, 7.523, 2.269], [4.164, 2.292, 2.307]]}}, "run_times": ["a learned potential's quench at 7 K/ps in LAMMPS, 4 melts to a run, 4 runs (400 to 402 atoms): 3,536 to 4,125 s each on 4 vCPUs (AMD EPYC).", "a learned potential's quench of 6 small cells in LAMMPS (80 atoms): 284 s on 4 vCPUs (AMD EPYC).", "r²SCAN relaxation, 6 runs (80 atoms): 18 to 53 s each on 16 vCPUs (AMD EPYC).", "r²SCAN single point, 6 runs (80 atoms): 6 to 14 s each on 16 vCPUs (AMD EPYC, Intel Xeon).", "HSE06 single point, 6 runs (80 atoms): 16 to 30 s each on 16 vCPUs (AMD EPYC, Intel Xeon)."]}